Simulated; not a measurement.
{"material": "Pnma CaTiO₃(001) on Fm-3m CeO₂(110)", "family": "junctions of semiconductors and insulators", "design": {"substrate": "CeO2", "film": "CaTiO3", "fit": 1}, "method": "One abrupt interface between two stoichiometric slabs in vacuum, at 0 K, with the film strained to the substrate. Indices are on the axes of each space group's standard setting. Each crystal was relaxed beforehand in r²SCAN+rVV10 in VASP. The learned potential PET-MAD ranked its faces and endings, and with D3 chose the arrangement, and but for magnetic metals and some other magnets set the film's thinning and inner displacements and each slab's far face, which DFT holds as they are. r²SCAN+rVV10 in our DFT code (PAW, 480 eV, dipole correction) relaxed up to 6 Å on each side of the interface, and the same atoms of each slab alone, for up to three pairs of endings. The values are those of the pair with the highest work of separation less the cost of its two cuts, which is the potential's less what the bare slabs gain in DFT. Band edges are those of the unstrained bulk crystals in HSE06, plus any spin–orbit shift from r²SCAN in VASP, lined up by the atoms' potentials in each slab's middle, and followed to the interface along any field there.", "check_against_measurements": {"summary": "The valence offsets were compared with published measurements on 103 pairs, whatever face was measured, and the conduction offsets on 40, many of them derived from measured gaps. They were 0.91 and 0.93 eV off (root mean square). Half of the valence offsets were within 0.38 eV, but 19 missed by over 1 eV, and the worst by 3.9 eV. Sorted afterwards, those with a face that is said to be made neutral by a partly filled plane, or with a warning of a field, did no better than predicting no change, and those with a gap of over 6 eV were about 1.2 eV off. The work and the dipole are unchecked. About a fifth of the library was added after this comparison: most of its magnets, ordered alloys and semimetals, every crystal of over 24 atoms, and those with Pr, Nd or a noble gas.", "properties": {"valence offset": {"bar": "missed, with a mean error in a change of 0.92 eV, against a bar of 0.35 and 1.76 for predicting no change", "least_change_taken_as_resolved": "0.95 eV"}, "conduction offset": {"bar": "missed, with a mean error in a change of 0.70 eV, against a bar of 0.35 and 1.42 for predicting no change", "least_change_taken_as_resolved": "0.95 eV"}}}, "warnings": ["Nothing tests how far the two crystals would react in time, or whether this interface could be grown. Other faces, endings or oxygen contents can give very different values."], "substrate": {"formula": "CeO2", "space_group": "Fm-3m", "lattice_lengths_A": [5.422, 5.422, 5.422], "face": "(110)", "cells_in_the_ending": 1, "outer_planes_before_relaxing": "CeO₂, CeO₂ at 1.9 Å", "on_the_relaxed_bare_face": "each element's outermost atom lies at a depth of 0.0 Å for O and 0.1 Å for Ce", "hse06_gap_eV": 3.48, "r2scan_rvv10_gap_without_spin_orbit_coupling_eV": 2.23, "spin_orbit_coupling_included": true, "bare_ionisation_energy_eV": 6.05, "bare_electron_affinity_eV": 2.57}, "film": {"formula": "CaTiO3", "space_group": "Pnma", "lattice_lengths_A": [5.444, 7.62, 5.363], "face": "(001)", "cells_in_the_ending": 1, "outer_planes_before_relaxing": "O₂, O at 0.7 Å, Ca₂Ti₂ at 1.1 Å, O at 1.5 Å", "on_the_relaxed_bare_face": "each element's outermost atom lies at a depth of 0.0 Å for O, 0.7 Å for Ca and 0.9 Å for Ti", "note": "The lattice lengths are the unstrained crystal's, and the bare levels the strained film's.", "hse06_gap_eV": 3.93, "r2scan_rvv10_gap_without_spin_orbit_coupling_eV": 2.82, "spin_orbit_coupling_included": false, "bare_ionisation_energy_eV": 7.33, "bare_electron_affinity_eV": 3.4}, "fit": "1 cell of CaTiO₃(001) on 2 of CeO₂(110), with [100] along [001], in 41.6 Å² and 130 atoms; the film is strained by +0.6% and −0.4% in the plane and +0.0% along its normal", "values": {"valence_offset_eV": -0.96, "conduction_offset_eV": -0.51, "work_of_separation_J_per_m2": 1.23, "shortest_distance_across_A": 2.33, "interface_dipole_eV": 0.32, "alignment": "staggered (type II), with the lower conduction edge in CaTiO₃ and the higher valence edge in CeO₂"}, "standard_errors": {}, "definitions": {"valence_offset_eV": "The film's valence edge less the substrate's.", "conduction_offset_eV": "The film's conduction edge less the substrate's.", "work_of_separation_J_per_m2": "The energy to part the interface into two relaxed slabs, with the film still strained.", "shortest_distance_across_A": "The shortest distance between an atom of the substrate and one of the film.", "interface_dipole_eV": "How far joining raises the film's levels against the substrate's, from where a common vacuum level puts them."}, "search": ["the learned potential PET-MAD, with D3's dispersion, relaxed 32 placings, and has a work of separation of 1.39 J/m² for this one", "CeO₂ ends, before relaxing and in one cell of its face, in CeO₂, CeO₂ at 1.9 Å", "CaTiO₃ ends, before relaxing and in one cell of its face, in O₂, O at 0.7 Å, Ca₂Ti₂ at 1.1 Å, O at 1.5 Å"], "other_endings": [], "bonding": "shortest distance across 2.33 Å (Ca–O, the film's atom first); contacts within 1.17 times their covalent radii and 0.7 Å of both atoms' shortest: Ca–O 4.8 per nm² at 2.33–2.63 Å, O–Ce 4.8 per nm² at 2.34 Å", "structure": {"cell_A": [[0.0, 5.422, 0.0], [-7.668, 0.0, 0.0], [0.0, 0.0, 50.4]], "symbols": "Ce O O Ce O O Ce O O Ce O O Ce O O Ce O O Ce O O Ce O O Ce O O Ce O O Ce O O Ce O O Ce O O Ce O O Ce O O Ce O O Ce O O Ce O O Ce O O Ce O O O O O Ca Ti Ti Ca O O O O O O Ca Ti Ti Ca O O O O O O Ca Ti Ti Ca O O O O O O Ca Ti Ti Ca O O O O O O Ca Ti Ti Ca O O O O O O Ca Ti Ti Ca O O O O O O Ca Ti Ti Ca O O O", "substrate_atoms": 60, "positions_from_the_learned_potential_A": [[-1.92, 2.71, 6.72], [-3.84, 3.99, 6.6], [-7.67, 1.42, 6.59], [-3.83, 5.42, 8.36], [-1.91, 1.36, 8.47], [-1.92, 4.06, 8.47], [-1.92, 2.71, 10.43], [-3.84, 4.06, 10.38], [-3.83, 1.35, 10.39], [-0.0, 0.0, 12.29], [-1.92, 1.36, 12.29], [-1.92, 4.07, 12.29], [-1.92, 2.71, 14.21], [-0.0, 4.07, 14.21], [-3.83, 1.36, 14.21], [-3.83, 0.0, 16.13], [-1.92, 1.36, 16.13], [-1.92, 4.07, 16.13], [-1.92, 2.71, 18.04], [-3.83, 4.07, 18.04], [-0.0, 1.36, 18.04], [-3.83, 0.0, 19.91], [-1.92, 1.35, 19.95], [-1.92, 4.06, 19.95], [-1.92, 2.69, 21.95], [-3.82, 4.07, 21.88], [-3.85, 1.38, 21.81], [-3.86, 0.02, 23.62], [-1.92, 1.29, 23.63], [-1.92, 4.09, 23.95], [-5.75, 2.71, 6.72], [-0.01, 3.99, 6.6], [-3.83, 1.42, 6.59], [-7.67, 5.42, 8.36], [-5.75, 1.36, 8.47], [-5.75, 4.06, 8.47], [-5.75, 2.71, 10.43], [-0.0, 4.06, 10.38], [-7.67, 1.35, 10.39], [-3.83, 0.0, 12.29], [-5.75, 1.36, 12.29], [-5.75, 4.07, 12.29], [-5.75, 2.71, 14.21], [-3.83, 4.07, 14.21], [0.0, 1.36, 14.21], [0.0, 0.0, 16.13], [-5.75, 1.36, 16.13], [-5.75, 4.07, 16.13], [-5.75, 2.71, 18.04], [0.0, 4.07, 18.04], [-3.83, 1.36, 18.04], [-7.67, 0.0, 19.91], [-5.75, 1.35, 19.93], [-5.75, 4.07, 19.96], [-5.75, 2.72, 21.95], [-0.01, 4.07, 21.88], [-7.65, 1.39, 21.81], [-7.64, 0.02, 23.62], [-5.75, 1.31, 23.7], [-5.75, 4.1, 23.88], [-0.06, 3.14, 43.81], [-3.77, 3.14, 43.81], [-5.75, 1.2, 43.31], [-1.91, 4.28, 42.9], [-3.88, 1.66, 42.87], [-7.62, 1.66, 42.88], [-5.75, 4.24, 43.1], [-1.91, 1.22, 42.85], [-7.47, 5.17, 41.81], [-4.03, 5.17, 41.81], [-7.42, 2.42, 41.25], [-4.08, 2.43, 41.25], [-1.92, 3.95, 40.61], [-5.75, 1.19, 40.22], [-3.82, 4.17, 40.25], [-7.66, 4.17, 40.25], [-1.91, 1.62, 40.18], [-5.75, 4.21, 39.84], [-0.3, 0.25, 39.1], [-3.53, 0.25, 39.1], [-0.3, 2.96, 38.66], [-3.53, 2.97, 38.66], [-5.75, 1.49, 37.94], [-1.91, 4.32, 37.58], [-3.83, 1.39, 37.54], [-7.67, 1.39, 37.54], [-5.75, 3.89, 37.5], [-1.91, 1.29, 37.14], [-7.37, 5.24, 36.42], [-4.14, 5.23, 36.42], [-7.37, 2.53, 35.98], [-4.13, 2.52, 35.98], [-1.91, 4.0, 35.26], [-5.75, 1.17, 34.9], [-3.83, 4.1, 34.86], [-7.67, 4.1, 34.86], [-1.91, 1.6, 34.82], [-5.75, 4.2, 34.46], [-0.29, 0.25, 33.74], [-3.53, 0.26, 33.74], [-0.3, 2.96, 33.3], [-3.53, 2.97, 33.29], [-5.75, 1.49, 32.58], [-1.91, 4.32, 32.22], [-3.83, 1.39, 32.18], [-7.67, 1.39, 32.18], [-5.75, 3.89, 32.13], [-1.91, 1.29, 31.77], [-7.36, 5.25, 31.08], [-4.14, 5.25, 31.08], [-7.38, 2.56, 30.58], [-4.12, 2.56, 30.58], [-1.92, 4.02, 29.85], [-5.75, 1.16, 29.61], [-3.83, 4.07, 29.47], [-7.63, 4.07, 29.45], [-1.91, 1.66, 29.55], [-5.75, 4.27, 29.08], [-0.21, 0.45, 28.59], [-3.63, 0.46, 28.59], [-0.19, 3.16, 27.81], [-3.64, 3.16, 27.81], [-5.75, 1.62, 27.08], [-1.92, 3.99, 26.3], [-3.79, 1.3, 27.04], [-0.05, 1.3, 27.04], [-5.74, 3.98, 26.61], [-1.91, 1.58, 26.67], [-7.59, 5.27, 25.93], [-3.91, 5.27, 25.93]], "relaxed_positions_A": [[-1.92, 2.71, 6.72], [-3.84, 3.99, 6.6], [-7.67, 1.42, 6.59], [-3.83, 5.42, 8.36], [-1.91, 1.36, 8.47], [-1.92, 4.06, 8.47], [-1.92, 2.71, 10.43], [-3.84, 4.06, 10.38], [-3.83, 1.35, 10.39], [0.0, 0.0, 12.29], [-1.92, 1.36, 12.29], [-1.92, 4.07, 12.29], [-1.92, 2.71, 14.21], [0.0, 4.07, 14.21], [-3.83, 1.36, 14.21], [-3.83, 0.0, 16.13], [-1.92, 1.36, 16.13], [-1.92, 4.07, 16.13], [-1.92, 2.71, 18.04], [-3.83, 4.07, 18.04], [0.0, 1.36, 18.04], [-3.83, 0.0, 19.93], [-1.92, 1.35, 19.95], [-1.92, 4.06, 19.96], [-1.92, 2.69, 21.95], [-3.83, 4.07, 21.9], [-3.85, 1.38, 21.83], [-3.85, 0.01, 23.64], [-1.92, 1.27, 23.65], [-1.92, 4.08, 23.99], [-5.75, 2.71, 6.72], [-0.01, 3.99, 6.6], [-3.83, 1.42, 6.59], [-7.67, 5.42, 8.36], [-5.75, 1.36, 8.47], [-5.75, 4.06, 8.47], [-5.75, 2.71, 10.43], [-0.0, 4.06, 10.38], [-7.67, 1.35, 10.39], [-3.83, 0.0, 12.29], [-5.75, 1.36, 12.29], [-5.75, 4.07, 12.29], [-5.75, 2.71, 14.21], [-3.83, 4.07, 14.21], [0.0, 1.36, 14.21], [0.0, 0.0, 16.13], [-5.75, 1.36, 16.13], [-5.75, 4.07, 16.13], [-5.75, 2.71, 18.04], [0.0, 4.07, 18.04], [-3.83, 1.36, 18.04], [-7.67, 0.0, 19.93], [-5.75, 1.35, 19.94], [-5.75, 4.06, 19.97], [-5.75, 2.7, 21.95], [-0.0, 4.07, 21.9], [-7.65, 1.38, 21.82], [-7.65, 0.01, 23.64], [-5.75, 1.3, 23.71], [-5.75, 4.08, 23.95], [-0.06, 3.17, 43.83], [-3.77, 3.16, 43.83], [-5.75, 1.23, 43.34], [-1.92, 4.3, 42.92], [-3.88, 1.68, 42.9], [-7.62, 1.68, 42.9], [-5.75, 4.27, 43.13], [-1.92, 1.24, 42.88], [-7.47, 5.19, 41.84], [-4.03, 5.19, 41.84], [-7.42, 2.45, 41.28], [-4.08, 2.45, 41.27], [-1.92, 3.98, 40.64], [-5.75, 1.21, 40.25], [-3.82, 4.19, 40.28], [-7.66, 4.19, 40.28], [-1.91, 1.65, 40.21], [-5.75, 4.23, 39.87], [-0.3, 0.27, 39.13], [-3.53, 0.28, 39.13], [-0.3, 2.98, 38.69], [-3.53, 2.99, 38.69], [-5.75, 1.51, 37.97], [-1.91, 4.34, 37.61], [-3.83, 1.41, 37.57], [-7.67, 1.41, 37.57], [-5.75, 3.91, 37.53], [-1.91, 1.31, 37.17], [-7.37, 5.26, 36.44], [-4.14, 5.26, 36.45], [-7.37, 2.55, 36.01], [-4.13, 2.55, 36.01], [-1.91, 4.02, 35.29], [-5.75, 1.2, 34.93], [-3.83, 4.12, 34.89], [-7.67, 4.12, 34.89], [-1.91, 1.63, 34.84], [-5.75, 4.22, 34.49], [-0.3, 0.27, 33.76], [-3.53, 0.28, 33.77], [-0.3, 2.98, 33.33], [-3.53, 2.99, 33.32], [-5.75, 1.51, 32.6], [-1.91, 4.34, 32.25], [-3.83, 1.41, 32.2], [-7.67, 1.41, 32.2], [-5.75, 3.91, 32.16], [-1.91, 1.31, 31.8], [-7.36, 5.27, 31.12], [-4.14, 5.27, 31.12], [-7.38, 2.58, 30.62], [-4.12, 2.58, 30.62], [-1.92, 4.05, 29.89], [-5.75, 1.18, 29.64], [-3.83, 4.1, 29.49], [-7.63, 4.1, 29.48], [-1.91, 1.69, 29.57], [-5.75, 4.29, 29.12], [-0.2, 0.48, 28.62], [-3.63, 0.48, 28.63], [-0.2, 3.18, 27.84], [-3.64, 3.19, 27.85], [-5.75, 1.64, 27.1], [-1.92, 4.0, 26.32], [-3.79, 1.31, 27.07], [-0.04, 1.31, 27.06], [-5.75, 4.0, 26.58], [-1.92, 1.6, 26.69], [-7.6, 5.28, 25.97], [-3.9, 5.28, 25.97]], "largest_force_eV_per_A": 0.061}, "run_times": ["structure search with the learned potential PET-MAD and D3 (130 atoms): 236 s on 16 vCPUs (AMD EPYC).", "r²SCAN+rVV10 potentials and edges of a bulk crystal in our DFT code (3 atoms): 14 s on 16 vCPUs (AMD EPYC).", "HSE06 band edges of a bulk crystal in our DFT code (3 atoms): 74 s on 16 vCPUs (AMD EPYC).", "r²SCAN+rVV10 potentials and edges of a bulk crystal in our DFT code (20 atoms): 10 s on 16 vCPUs (AMD EPYC).", "HSE06 band edges of a bulk crystal in our DFT code (20 atoms): 12 s on 60 vCPUs (AMD EPYC).", "r²SCAN+rVV10 relaxation of a slab in our DFT code, 2 runs (60 to 130 atoms): 239 to 2,284 s each on 16 vCPUs (AMD EPYC).", "r²SCAN+rVV10 single point of a slab in our DFT code, 2 runs (60 to 130 atoms): 131 to 1,470 s each on 16 vCPUs (AMD EPYC).", "r²SCAN+rVV10 relaxation of a slab in our DFT code (70 atoms): 57 s on 16 vCPUs (Intel Xeon).", "r²SCAN+rVV10 single point of a slab in our DFT code (70 atoms): 44 s on 16 vCPUs (AMD EPYC)."]}